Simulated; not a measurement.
{"reaction": "Rh(CH2CHCH2)(CO)2 + SiHCl3 → RhH(CH2CHCH2)(SiCl3)(CO)2", "what": "Oxidative addition in the gas: the metal inserts into the Si–H bond of SiHCl3.", "abbreviations": {"CH2CHCH2": "allyl"}, "about": "One reaction of two uncharged molecules in the gas. The first is a precursor for atomic layer or chemical vapour deposition, a fragment of one or the product of its earlier exchanges, and the other a co-reactant, etchant, by-product or radical that it may meet. Such reactions run where doses overlap, and are only analogues of those on a surface. The reaction was listed by rule, so the same pair may react faster in another way, and its molecules may never have been made. Each is taken as a monomer, though some, such as BH3 and many of Al's, dimerise. Formulas show which atoms are joined, and no multiple bonds.", "method": {"program": "PySCF 2.15.1, in Gaussian basis sets with density fitting. Elements beyond Kr have scalar-relativistic core potentials, and lighter ones no relativity.", "search": "The learned potential OrbMol-v2 searched each molecule's shapes, conformers and spins. It sought the path from random guesses with the bonds half made, and by drawing the free molecules together, and followed each saddle down on both sides. Isomers of one complex are taken to interconvert freely.", "structures": "The lowest few forms of each molecule and the lowest path's saddles were relaxed in ωB97X-D3(BJ), in def2-TZVP with def2-SVP on C and H. So were that path's intermediates, and the reactants' complex and the deepest one where the potential binds them by over 34 kJ/mol, in one whole spin. That functional also gave the harmonic vibrations (by finite differences), the dipoles, the Mayer bond orders and the Hirshfeld charges, whose free atoms are spherical, spin-restricted Hartree–Fock ones.", "energies": "Single points on those structures in def2-TZVPD, with no counterpoise correction. ωB97M-V is the main method, and each molecule has the spin that is lowest in it. Open shells are unrestricted, and so is a singlet saddle, pair's complex or molecule with a partly filled d shell, where ωB97X-D3(BJ) finds that lower. Those states were tested for stability only in that functional, from which the others start. The d⁰ molecules of Cr, Ru and Os were tested too, unless a doubt says otherwise, but are taken as open shells only where all four functionals prefer that by 8 kJ/mol or more, since exact exchange favours it. Other singlet molecules are restricted and untested. r²SCAN has no exact exchange, and usually puts barriers too low. Spin–orbit coupling is left out, but for the levels of free O, OH and halogen atoms, which are from separate first-order PBE0 runs in our DFT code.", "thermal_terms": "Ideal gases at 1 bar, of rigid rotors with unscaled harmonic vibrations, each in one conformer. The entropy of modes under about 100 cm⁻¹ is damped by Grimme's formula. All the methods share these terms.", "rates": "Transition-state theory from the free reactants over each saddle, with Eckart's tunnelling. That is in series with their meeting, as hard spheres 5 Å across, and with the products' parting, by detailed balance with such a meeting (or for a single product, with its falling apart at kT/h). They're forward rates, in the limit of high pressure, with any complex in a steady state. An error of 10 kJ/mol changes one eightfold at 300 °C. The shared entropies' error can be tenfold too, and isn't in the spread."}, "known_errors": ["Against measurements on small molecules, ωB97M-V missed three of our five marks. Its reaction enthalpies are off by 7 kJ/mol on average (8%) in 27 cases with no transition metal, which passed, and by 20 (24%) in 14 with one, which missed. Its 16 rates of abstraction are off threefold on average, which passed. Its 12 other rates are off twentyfold, and their changes between like cases by 106%, which missed. The worst are its only two of transition metals: Ti(NMe2)4 with NH3 is ten million times too slow, for no known reason, and Fe(CO)4 with H2, which changes spin, 20,000 times too fast. Its 20 activation energies are off by 7 kJ/mol (42%), which missed. In that order CCSD(T), which lacks that Ti case, is off by 6%, 16%, elevenfold, eightfold and 21%. Four more cases have no calculated rate. Nearly all the rates are of silanes and germanes, and none is of Mo, W, Ru, Rh or Ir, nor of an exchange between centres, a silylation, an addition to an oxo or a transfer of O.", "In 47 random cases with a rate, most of them small, a separate search from other random starts gave one over ten times higher in 1 (2%), by 300,000 times, and over ten times lower in 2.", "DFT refines only the potential's lowest saddle for a stage, unless that fails. "], "molecules": {"Rh(CH2CHCH2)(CO)2": {"spin": "singlet", "charges_e": ["Rh +0.16"], "dipole_D": 2.03, "symmetry_number": 1}, "SiHCl3": {"spin": "singlet", "reacting_bonds": ["Si–H 1.47 Å, order 0.94"], "charges_e": ["Si +0.35"], "dipole_D": 0.83, "symmetry_number": 3}, "RhH(CH2CHCH2)(SiCl3)(CO)2": {"search": "This form is from a further search, which drew its ligands' loose donor atoms to the metal. It's 4 kJ/mol under the first search's in ωB97M-V, from which the path was sought.", "spin": "singlet", "reacting_bonds": ["Rh–Si 2.29 Å, order 0.89", "Rh–H 1.57 Å, order 0.79"], "charges_e": ["Rh +0.23"], "dipole_D": 5.57, "symmetry_number": 1}}, "the_parted_bond_in_the_product": "Si–H 2.34 Å, order 0.11", "reaction_enthalpy_at_298_K_kJ_mol": {"ωB97M-V": -50.5, "PW6B95-D3(BJ)": -32.5, "PBE0-D3(BJ)": -45.5, "r²SCAN-D4": -45.6, "range": "18.0 kJ/mol, 41% of their mean size", "signs": "agree"}, "of_which_zero_point_kJ_mol": 4.6, "reaction_entropy_at_298_K_J_mol_K": -174.8, "ωB97M-V_reaction_free_energy_at_1_bar_kJ_mol": {"100 °C": 15.5, "200 °C": 33.8, "300 °C": 52.0, "400 °C": 70.1}, "paths": [{"whole_spin": "singlet", "tries": 200, "path": "The lowest found. A lower one may exist.", "stages": [{"saddle_between": "the reactants' complex and the product, by descents in DFT", "imaginary_mode_cm-1": "54i", "enthalpy_over_the_free_reactants_at_298_K_kJ_mol": {"ωB97M-V": -1.6, "PW6B95-D3(BJ)": 2.8, "PBE0-D3(BJ)": -4.7, "r²SCAN-D4": -4.4, "range": "7.5 kJ/mol, of values near zero", "signs": "differ"}, "of_which_zero_point_kJ_mol": 1.9, "entropy_at_298_K_J_mol_K": -178.8, "parting": ["Si–H 1.50 Å, order 0.78"], "forming": ["Rh–Si 2.84 Å, order 0.24", "Rh–H 1.89 Å, order 0.18"], "charge_on_the_first_reactants_atoms_e": 0.06, "structure_Å": "Rh 0.00 0.00 0.00; C 0.65 -1.35 1.56; H 1.31 -0.75 2.20; H -0.08 -1.96 2.10; C 1.13 -1.80 0.30; H 0.68 -2.68 -0.18; C 1.94 -0.91 -0.44; H 2.20 -1.16 -1.47; H 2.68 -0.29 0.09; C -0.28 0.74 -1.75; O -0.44 1.14 -2.81; C -1.84 -0.04 0.53; O -2.93 -0.13 0.83; Cl 1.59 3.78 2.06; Si 0.19 2.40 1.51; H 1.01 1.44 0.70; Cl -0.59 1.65 3.23; Cl -1.25 3.41 0.48"}]}], "rates": {"°C": [100, 200, 300, 400], "log10_rate_constant_cm3_per_molecule_and_s": {"ωB97M-V": [-15.7, -15.7, -15.6, -15.6], "PW6B95-D3(BJ)": [-16.3, -16.1, -16.0, -16.0], "PBE0-D3(BJ)": [-15.2, -15.3, -15.4, -15.4], "r²SCAN-D4": [-15.3, -15.4, -15.4, -15.4], "range": [1.1, 0.8, 0.6, 0.6]}, "ωB97M-V_log10_chance_per_collision": [-6.1, -6.1, -6.1, -6.1], "ωB97M-V_limited_at_300_°C_by": "a saddle", "ωB97M-V_tunnelling_factor_at_the_highest_saddle": [1.0, 1.0, 1.0, 1.0]}, "doubts": ["A single product has to lose its energy in collisions, so at a reactor's low pressure the rate can be far lower, or the product may fall apart in another way.", "Some of these results are doubtful; see the notes after them."], "notes_on_the_results": {"doubts": ["In ωB97X-D3(BJ) RhH(CH2CHCH2)(SiCl3)(CO)2 has a singlet form at least 26 kJ/mol lower, in which a new C–H bond has formed and a ligand has left the Rh, so it may not last.", "Its highest saddle lies below the free reactants in electronic energy, where transition-state theory overstates the rate. No barrier was sought on the way into the complex before it."]}, "run_times": ["search over shapes, conformers and spins, with the learned potential OrbMol-v2, 3 runs (5 to 18 atoms): 15 to 141 s each on 4 vCPUs (AMD EPYC).", "ωB97X-D3(BJ) relaxations and vibrations, and single points in four functionals, in PySCF, 2 runs (5 to 13 atoms): 83 to 844 s each on 8 vCPUs (Intel Xeon).", "ωB97X-D3(BJ) relaxations and vibrations, and single points in four functionals, in PySCF, 4 runs (18 atoms): 2,712 to 5,059 s each on 16 vCPUs (AMD EPYC, Intel Xeon).", "search for a reaction's path, with the learned potential OrbMol-v2, 2 runs (18 atoms): 454 to 1,349 s each on 16 vCPUs (AMD EPYC, Intel Xeon).", "ωB97X-D3(BJ) saddle search and vibrations, and single points in four functionals, in PySCF (18 atoms): 6,670 s on 16 vCPUs (Intel Xeon).", "search for forms with a further donor on the metal, with the learned potential OrbMol-v2 (18 atoms): 89 s on 8 vCPUs (AMD EPYC).", "search for forms with the ligands in other places, with the learned potential OrbMol-v2 (18 atoms): 87 s on 4 vCPUs (AMD EPYC)."]}